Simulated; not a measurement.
{"formula": "Cs3Sc2As3", "space_group": "P2_1/m", "property": "orbital make-up of the electronic states", "method": {"name": "r²SCAN+rVV10, with Löwdin's projections of the states", "program": "our DFT code", "known_error": "In our tests on 61 crystals, our DFT code and VASP agreed within 0.05 eV on a centre and 1 point on a share nine times in ten, but another choice of orbitals often changes a share by 10 to 60% of itself, and typically moves a centre by 0.1 eV, or by 0.3 for an early metal's d and 0.7 for a metal's p."}, "notes": ["Our DFT code projects the states on free atoms' orbitals, made orthogonal by Löwdin's method, and our own script averages over energy, so counts and shares are approximate.", "A shell's centre is the mean energy of the middle 80% of its filled states, over all its element's atoms, and its marks are the means around their 10% and 90% points. Its count includes its share of the bonds, so a formally empty shell has one too.", "Energies are from the valence-band top, and states are counted down to −17 eV. A shell may have gaps between its marks, so its centre is a mean and needn't be a level. Weight in a distant band can pull a mark far out, and the centre too.", "The shares of the highest filled and the lowest empty state are means over any states that are degenerate with them. Those within 0.3 eV can differ, since a flatter band nearby can outweigh that state.", "The rest of the states lies in shells that aren't named, such as most elements' outer s, or in no orbital, as between the atoms. Most metals' empty p shells aren't projected on, so their neighbours' counts and shares take in part of that weight.", "The empty d shell of Cs isn't projected on, so the other atoms' shares take in part of that weight.", "The d shell of Sc is wide enough to take in part of the neighbours' states, so its weight in the filled states can be too high.", "These states are calculated without spin–orbit coupling, which would split Cs 5p."], "caution": "The crystal's structure or ground state is in some doubt; see the notes after the results.", "values": {"filled_shells": {"Cs 5p": {"electrons_per_atom": 6.0, "centre_eV": -9.37, "lower_mark_eV": -10.0, "upper_mark_eV": -8.9}, "Sc 3d": {"electrons_per_atom": 1.7, "centre_eV": null, "lower_mark_eV": null, "upper_mark_eV": -0.8}, "As 4s": {"electrons_per_atom": 1.7, "centre_eV": -9.49, "lower_mark_eV": -10.4, "upper_mark_eV": -8.6}, "As 4p": {"electrons_per_atom": 4.4, "centre_eV": -1.32, "lower_mark_eV": -2.6, "upper_mark_eV": -0.6}}, "shares_within_0.3_eV_of_the_valence_band_top_percent": {"As 4p": 88, "Sc 3d": 4, "the rest": 7}, "shares_within_0.3_eV_of_the_conduction_band_bottom_percent": {"Sc 3d": 85, "As 4p": 4, "As 4s": 1, "the rest": 10}, "shares_of_the_highest_filled_state_percent": {"As 4p": 91, "Sc 3d": 2, "As 4s": 1, "the rest": 6}, "shares_of_the_lowest_empty_state_percent": {"Sc 3d": 81, "As 4p": 4, "As 4s": 1, "the rest": 14}}, "structure": {"cell": {"a": 8.021, "b": 6.641, "c": 11.493, "beta": 110.23}, "sites": [["Cs", "2e", 0.0172, 0.25, 0.1412], ["Cs", "2e", 0.348, 0.25, 0.9433], ["Cs", "2e", 0.9613, 0.25, 0.5902], ["Sc", "4f", 0.4854, 0.5011, 0.3427], ["As", "2e", 0.3405, 0.25, 0.468], ["As", "2e", 0.665, 0.25, 0.259], ["As", "2e", 0.7235, 0.25, 0.8192]], "relaxed_in": "r²SCAN+rVV10", "starting_structure": "a guess, made by putting other elements into another crystal's structure, and relaxing or resizing it with learned potentials"}, "ground_state": {"method": "r²SCAN+rVV10", "program": "our DFT code", "energy_above_hull_meV_per_atom": 17, "magnetic_order": "none"}, "notes_on_the_results": {"notes": ["Part of Sc 3d lies far down, among the s bands, which pull its lower mark down to −6.2 eV, and can pull its centre too, which comes out at −1.50 eV, so neither is given as a value.", "The highest energy at which Cs 5p holds most of the states is −8.68 eV, with no empty range between that and the next filled states.", "The remaining notes are on the crystal's structure and ground state.", "At its size, the gap in r²SCAN+rVV10 is typically 20 to 40% too narrow, by our tests, and can be under half the real one."]}, "run_times": {"this_property": ["Our DFT code, r²SCAN+rVV10 single point with density of states (16 atoms, 60 k-points, 432-point k-mesh for the density of states): 1.9 min on 16 vCPUs (Intel Xeon)."]}}